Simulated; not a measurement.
{"subject": "Segregation of Mo to the (11-21)[1-100] symmetric tilt boundary of Ru (hcp)", "series": ["Guests at the (11-21)[1-100] symmetric tilt boundary of Ru (hcp), in which the guest changes", "Mo at the grain boundaries of Ru (hcp), in which the boundary changes", "Mo at the (11-21)[1-100] symmetric tilt boundary of hcp metals, in which the host changes"], "method": "Plane-wave PAW r²SCAN, at a cutoff of 450 eV, with no spin–orbit coupling, zero-point energy or entropy. The periodic cell has 160 sites and one guest for every 0.84 nm² of the boundary, 9.4 Å from its images. Its size is fixed, and its second boundary, whose atoms are held, is 12.9 Å away. The learned potential PET-MAD proposed forms at the boundary from 21 starts. r²SCAN relaxed 6 of those forms, mostly the likeliest to be lowest. The perfect crystal, in a cell of 96 sites, was searched likewise. The starts had the guest both on sites and in holes, and an atom that it replaces goes to the perfect crystal. A guest beside a vacancy wasn't tried, and a large one may lie lower there. Relaxations ran to 0.015 eV/Å, looser than the program's default, on 5 k-points with a Gaussian smearing of 0.25 eV. Each energy is a single point on 29 k-points, at a smearing of 0.15 eV, with a search for lower electronic states, extrapolated to no smearing. In those the program solves a few k-points and interpolates to the rest, which isn't its default, and the search's trials take a coarser mesh. The other cells' meshes are about as dense. The other methods are such single points on r²SCAN's lowest structures, scaled to their own volume of Ru: PBEsol (360 eV, lengths × 0.9954) and RPBE (360 eV, lengths × 1.0116). Neighbours are an element's atoms up to 1.25 times as far as its nearest. A segregation energy is a form's energy less that of the guest's lowest form in the perfect crystal, so a negative one means that the boundary binds it. Whether the guest would dissolve or precipitate isn't tested.", "known_errors": "In our tests on 14 cases in metals, twice the area moved the lowest segregation energy by 0.04 eV on average (6% of the mean size, and at most 0.20 eV), and the change in the work of separation by 0.05 eV on average (5% of the mean size, and at most 0.39 eV). Harder searches on other potentials found a form over 0.05 eV lower, in the bulk or at the boundary, in none of 40 random cases, and on the faces in 1 of 40.", "lab_check": "This sort missed its lab check, of segregation energies in metals. Differences between guests' enthalpies in one metal were off by 0.43 eV, or 139% of their measured size. The median of three of our higher-energy boundaries stood for a polycrystal. Ours is the lowest site's energy at 0 K, while a measurement is made hot, and averages over many sites.", "clean_boundary": {"method": "r²SCAN", "crystal": "hcp", "disorientation_deg": 35.21, "energy_J_m2": 0.995, "excess_volume_A": 0.05, "work_of_separation_J_m2": 6.13, "roomiest_hole_radius_A": 1.89, "roomiest_hole_radius_in_the_bulk_A": 1.89, "repeat_in_coincidence_cells": 1, "found_by": "A search of 2,897 trials on interatomic potentials, ranked by the learned PET-MAD, varied the grains' slide, the boundary's number of atoms and its repeat, at the crystal's composition. r²SCAN relaxed the lowest candidates, and this is the lowest of those that ended soundly, or the simplest that ties with it."}, "in_the_perfect_crystal": [{"form": "in place of Ru", "r²SCAN": {"site_without_the_guest": {"neighbours": "12 Ru at a mean 2.67 Å", "Voronoi_volume_A3": 13.5}, "guest_to_neighbours_A": {"Ru": [2.65, 2.65, 2.65, 2.65, 2.65, 2.65, 2.72, 2.72, 2.72, 2.72, 2.72, 2.72]}, "guest_Voronoi_volume_A3": 13.7, "largest_move_of_the_host_A": 0.02, "guest_Bader_charge_e": 0.85, "guest_Hirshfeld_moment_muB": 0.0}, "PBEsol": {"guest_Hirshfeld_moment_muB": 0.0}, "RPBE": {"guest_Hirshfeld_moment_muB": 0.0}}], "at_the_boundary": [{"form": "in place of Ru, 1.3 Å from the plane (the roomiest site)", "such_places_per_nm2": 9.55, "r²SCAN": {"site_without_the_guest": {"neighbours": "12 Ru at a mean 2.70 Å", "Voronoi_volume_A3": 13.7}, "guest_to_neighbours_A": {"Ru": [2.57, 2.57, 2.58, 2.65, 2.67, 2.68, 2.7, 2.71, 2.74, 2.74, 2.91, 3.1]}, "guest_Voronoi_volume_A3": 13.9, "largest_move_of_the_host_A": 0.08, "guest_Bader_charge_e": 0.85, "guest_Hirshfeld_moment_muB": 0.0, "segregation_energy_eV": -0.19}, "PBEsol": {"guest_Hirshfeld_moment_muB": 0.0}, "RPBE": {"guest_Hirshfeld_moment_muB": 0.0}}, {"form": "in place of Ru, 0.7 Å from the plane", "such_places_per_nm2": 9.55, "r²SCAN": {"site_without_the_guest": {"neighbours": "12 Ru at a mean 2.71 Å", "Voronoi_volume_A3": 13.7}, "guest_to_neighbours_A": {"Ru": [2.53, 2.57, 2.61, 2.65, 2.65, 2.69, 2.7, 2.7, 2.71, 2.79, 2.97, 3.07]}, "guest_Voronoi_volume_A3": 13.9, "largest_move_of_the_host_A": 0.05, "guest_Bader_charge_e": 0.84, "guest_Hirshfeld_moment_muB": 0.0, "segregation_energy_eV": -0.16}}, {"form": "in place of Ru, on the plane", "such_places_per_nm2": 4.77, "r²SCAN": {"site_without_the_guest": {"neighbours": "12 Ru at a mean 2.70 Å", "Voronoi_volume_A3": 13.7}, "guest_to_neighbours_A": {"Ru": [2.56, 2.56, 2.62, 2.62, 2.66, 2.67, 2.73, 2.73, 2.77, 2.77, 2.9, 2.9]}, "guest_Voronoi_volume_A3": 13.9, "largest_move_of_the_host_A": 0.05, "guest_Bader_charge_e": 0.82, "guest_Hirshfeld_moment_muB": 0.0, "segregation_energy_eV": -0.13}}, {"form": "in place of Ru, 1.9 Å from the plane", "such_places_per_nm2": 9.55, "r²SCAN": {"site_without_the_guest": {"neighbours": "12 Ru at a mean 2.68 Å", "Voronoi_volume_A3": 13.6}, "guest_to_neighbours_A": {"Ru": [2.57, 2.63, 2.65, 2.65, 2.67, 2.69, 2.7, 2.72, 2.72, 2.75, 2.78, 2.8]}, "guest_Voronoi_volume_A3": 13.8, "largest_move_of_the_host_A": 0.08, "guest_Bader_charge_e": 0.84, "guest_Hirshfeld_moment_muB": 0.0, "segregation_energy_eV": -0.12}}, {"form": "in place of Ru, 3.2 Å from the plane", "such_places_per_nm2": 9.55, "r²SCAN": {"site_without_the_guest": {"neighbours": "12 Ru at a mean 2.67 Å", "Voronoi_volume_A3": 13.4}, "guest_to_neighbours_A": {"Ru": [2.62, 2.64, 2.65, 2.66, 2.66, 2.67, 2.68, 2.68, 2.72, 2.72, 2.74, 2.75]}, "guest_Voronoi_volume_A3": 13.6, "largest_move_of_the_host_A": 0.04, "guest_Bader_charge_e": 0.85, "guest_Hirshfeld_moment_muB": 0.0, "segregation_energy_eV": -0.06}}, {"form": "in place of Ru, 2.6 Å from the plane (the tightest site)", "such_places_per_nm2": 9.55, "r²SCAN": {"site_without_the_guest": {"neighbours": "12 Ru at a mean 2.67 Å", "Voronoi_volume_A3": 13.4}, "guest_to_neighbours_A": {"Ru": [2.63, 2.63, 2.65, 2.65, 2.66, 2.66, 2.7, 2.7, 2.73, 2.73, 2.73, 2.74]}, "guest_Voronoi_volume_A3": 13.6, "largest_move_of_the_host_A": 0.05, "guest_Bader_charge_e": 0.85, "guest_Hirshfeld_moment_muB": 0.0, "segregation_energy_eV": -0.06}}], "lowest_form": {"segregation_energy_eV": {"r²SCAN": -0.19, "PBEsol": -0.18, "RPBE": -0.16}, "agreement": "The methods agree on the sign. In r²SCAN, PBEsol and RPBE the boundary binds the guest. They span 0.03 eV, or 16% of the largest."}, "cohesion": {"method": "The cell is parted at the weakest cut that was found for the clean boundary (others may be as weak) by 13 Å of vacuum, with a dipole correction, and relaxed. The change in the work of separation is the guest's energy on the faces less that in its lowest form at the boundary (Rice and Wang's measure), so a positive one strengthens it and a negative one embrittles it. This is ideal brittle parting, with no plasticity, and it matters only as far as the guest gathers there. r²SCAN relaxed 3 of the potential's forms on the faces.", "lab_check": "This sort passed its lab check, of the sign of a guest's effect on cohesion in metals. Most of those measurements are loose, and the size of the change is unchecked.", "doubts": ["Some of these results are doubtful; see the notes after them."], "with_the_guest_in_its_lowest_form_on_or_just_under_either_face": {"form": "in place of Ru, 1.6 Å beneath the outermost plane of a face", "r²SCAN": {"site_without_the_guest": {"neighbours": "11 Ru at a mean 2.66 Å", "Voronoi_volume_A3": 14.4}, "guest_to_neighbours_A": {"Ru": [2.47, 2.63, 2.64, 2.65, 2.66, 2.67, 2.69, 2.74, 2.75, 2.76, 2.82]}, "guest_Voronoi_volume_A3": 14.8, "largest_move_of_the_host_A": 0.05, "guest_Bader_charge_e": 0.86, "guest_Hirshfeld_moment_muB": 0.04, "change_in_work_function_eV": 0.01, "segregation_energy_eV": -0.29}, "PBEsol": {"guest_Hirshfeld_moment_muB": 0.0}, "RPBE": {"guest_Hirshfeld_moment_muB": 0.0}, "change_in_work_of_separation_eV_per_guest": {"r²SCAN": -0.11, "PBEsol": -0.14, "RPBE": -0.13}, "at_this_coverage": {"r²SCAN": {"J_m2": -0.02, "percent_of_the_clean_work": -0.3}}, "agreement": "The methods agree on the sign. In r²SCAN, PBEsol and RPBE it lowers the work of separation of the boundary. They span 0.03 eV, or 21% of the largest."}, "with_the_guest_left_where_that_cut_finds_it": "That cut misses the guest, which stays 1.1 Å under a face.", "notes_on_the_results": {"doubts": ["In r²SCAN, on the faces, the cell without the guest is magnetic, which may be an artefact."]}}, "structure": {"about": "The lowest form at the boundary, relaxed in r²SCAN, in Å, from the guest outwards. The boundary is normal to z.", "cell": [[9.367, 0.0, 0.0], [-4.684, 8.943, 0.0], [0.0, 0.0, 25.881]], "atoms": "Mo 0.00 0.00 0.00; Ru 2.18 0.31 1.32; Ru -1.45 -2.02 0.62; Ru -1.50 2.01 -0.63; Ru 0.83 1.62 -1.92; Ru 0.85 -2.45 -0.64; Ru -0.33 -0.02 2.66; Ru -2.33 -0.41 -1.29; Ru 0.03 -0.83 -2.58; Ru 0.93 2.50 0.62; Ru 2.38 -0.41 -1.30; Ru -2.56 0.31 1.36; Ru 1.15 -2.04 2.03; Ru -1.18 2.43 2.03; Ru -1.52 1.20 -3.21; Ru -1.52 -2.85 -1.93; Ru 3.20 2.01 -0.62; Ru 3.22 -2.02 0.60; Ru 1.17 2.00 3.26; Ru 0.01 4.06 -1.29; Ru -1.17 -2.47 3.27; Ru -0.16 -4.17 1.32; Ru 2.02 -0.42 3.93; Ru -3.80 2.45 0.60; Ru -3.55 -2.03 2.04; Ru -3.85 1.62 -1.93; Ru 0.82 0.79 -4.52; Ru 0.82 -3.27 -3.22; Ru -2.31 -1.24 -3.87; Ru 3.16 1.20 -3.22; Ru -4.68 0.00 -0.02; Ru 3.16 -2.86 -1.93; Ru 2.38 -1.24 -3.87; Ru -2.66 -0.41 3.92; Ru -1.13 1.62 4.57; Ru -2.31 -4.45 -0.04; Ru -2.30 3.64 -2.57; Ru 0.03 3.23 -3.87; Ru -2.34 4.47 -0.02; Ru 2.38 3.65 -2.57; Ru 4.38 -0.01 2.66; Ru -3.50 2.01 3.28; Ru -0.35 -0.84 5.21; Ru 3.52 -2.46 3.28; Ru 0.03 -1.65 -5.16; Ru 4.72 -0.84 -2.57; Ru 1.21 -2.86 4.57; Ru 2.02 4.46 2.65; Ru -0.32 4.06 3.93; Ru -2.64 4.46 2.65; Ru -3.86 0.79 -4.52; Ru -1.52 0.38 -5.79; Ru 3.55 1.61 4.57; Ru -1.52 -3.68 -4.52; Ru 5.53 -2.46 -0.63; Ru 1.21 1.19 5.86; Ru 4.49 -4.16 1.34; Ru -2.31 2.82 -5.15; Ru -4.68 4.06 -1.29; Ru 2.37 2.82 -5.15; Ru 3.16 0.39 -5.79; Ru 3.16 -3.69 -4.51; Ru 1.99 3.63 5.20; Ru -5.88 2.45 2.04; Ru -1.13 -3.28 5.86; Ru 4.33 -0.84 5.21; Ru -4.65 3.23 -3.87; Ru 0.03 2.41 -6.44; Ru -2.69 3.63 5.21; Ru -3.47 1.19 5.86; Ru 2.00 -1.25 6.51; Ru 0.82 -0.03 -7.09; Ru 0.82 -4.09 -5.79; Ru -2.31 -2.06 -6.43; Ru -2.69 -1.25 6.51; Ru 2.37 -2.06 -6.44; Ru 5.50 -3.27 -3.22; Ru 4.71 -1.65 -5.16; Ru -0.34 3.22 6.51; Ru -1.13 0.78 7.15; Ru -5.01 4.06 3.93; Ru 3.56 -3.28 5.86; Ru -0.34 -1.66 7.79; Ru 5.89 -2.86 4.57; Ru 3.56 0.78 7.15; Ru -3.87 -0.03 -7.08; Ru 0.04 -2.47 -7.73; Ru 1.21 -3.69 7.15; Ru -4.65 2.42 -6.43; Ru -2.31 2.00 -7.74; Ru 2.38 2.00 -7.74; Ru -1.53 4.44 -7.08; Ru 2.00 2.81 7.79; Ru 1.21 0.38 8.43; Ru -1.52 -0.45 -8.37; Ru -2.68 2.81 7.79; Ru -5.03 3.22 6.51; Ru 3.16 -0.45 -8.37; Ru 5.50 -4.09 -5.79; Ru 4.34 -1.66 7.79; Ru -3.47 0.38 8.43; Ru 0.00 1.58 -9.02; Ru 0.82 4.02 -8.37; Ru -0.34 2.41 9.07; Ru 4.72 -2.47 -7.74; Ru -1.13 -4.09 8.43; Ru 2.00 -2.06 9.07; Ru -2.68 -2.06 9.07; Ru 0.86 -0.85 -9.68; Ru -2.34 -2.90 -9.02; Ru 2.34 -2.90 -9.02; Ru -1.12 -0.03 9.72; Ru 5.90 -3.69 7.15; Ru 3.56 -4.09 8.43; Ru -3.87 4.02 -8.37; Ru -4.68 1.58 -9.02; Ru 3.56 -0.03 9.72; Ru -6.21 4.44 -7.08; Ru -1.49 3.63 -9.68; Ru -3.83 -0.85 -9.68; Ru -2.34 1.17 -10.28; Ru 2.35 1.17 -10.28; Ru -5.03 2.41 9.07; Ru -0.34 -2.47 10.37; Ru 2.00 2.00 10.37; Ru 1.22 4.44 9.72; Ru 0.00 -3.30 -10.28; Ru -2.69 2.00 10.37; Ru -1.46 -1.28 -10.90; Ru 1.21 -0.45 11.01; Ru -3.46 4.44 9.72; Ru 0.88 3.20 -10.90; Ru 3.22 -1.28 -10.90; Ru 4.34 -2.47 10.37; Ru -3.47 -0.45 11.01; Ru -0.15 0.87 -11.62; Ru -0.31 1.57 11.65; Ru 4.69 -3.30 -10.28; Ru -1.13 4.02 11.01; Ru -3.80 3.20 -10.90; Ru -6.17 3.63 -9.68; Ru 2.03 -2.90 11.65; Ru -2.65 -2.90 11.65; Ru 2.19 -3.61 -11.62; Ru -1.16 -0.85 12.32; Ru -2.49 -3.61 -11.62; Ru 1.16 -1.28 -12.35; Ru -4.84 0.87 -11.62; Ru -4.99 1.57 11.65; Ru -1.19 3.20 -12.35; Ru 3.52 -0.85 12.32; Ru 1.18 3.63 12.32; Ru -3.53 -1.28 -12.35; Ru -5.81 4.02 11.01; Ru 2.03 1.17 12.92; Ru -2.65 1.17 12.92; Ru -3.50 3.63 12.32; Ru -0.31 -3.30 12.92; Ru 4.37 -3.30 12.92; Ru -5.87 3.20 -12.35"}, "run_times": ["relaxations with the learned potential PET-MAD, which propose the guest's sites, 3 runs (96 to 160 atoms): 136 to 378 s each on 16 vCPUs (AMD EPYC).", "r²SCAN relaxation, 4 runs (96 to 97 atoms): 79 to 245 s each on 8 vCPUs (AMD EPYC).", "r²SCAN single point, with a search for lower electronic states, in the DFT code, 2 runs (96 atoms): 659 to 853 s each on 8 vCPUs (AMD EPYC).", "PBEsol stresses of the perfect crystal, for its lattice, in the DFT code (2 atoms): 13 s on 16 vCPUs (AMD EPYC).", "PBEsol single point, with a search for lower electronic states, in the DFT code, 2 runs (96 atoms): 295 to 467 s each on 8 vCPUs (AMD EPYC).", "RPBE stresses of the perfect crystal, for its lattice, in the DFT code (2 atoms): 13 s on 16 vCPUs (AMD EPYC).", "RPBE single point, with a search for lower electronic states, in the DFT code, 2 runs (96 atoms): 255 to 448 s each on 8 vCPUs (AMD EPYC).", "r²SCAN relaxation, 15 runs (160 atoms): 11 to 89 s each on one H200.", "r²SCAN relaxation (160 atoms): 18 s on one H100.", "r²SCAN single point, with a search for lower electronic states, in the DFT code, 12 runs (160 atoms): 54 to 249 s each on one H200.", "r²SCAN single point, with a search for lower electronic states, in the DFT code (160 atoms): 58 s on one H100.", "PBEsol single point, with a search for lower electronic states, in the DFT code (160 atoms): 807 s on 16 vCPUs (AMD EPYC).", "PBEsol single point, with a search for lower electronic states, in the DFT code, 4 runs (160 atoms): 25 to 104 s each on one H200.", "RPBE single point, with a search for lower electronic states, in the DFT code (160 atoms): 1,009 s on 16 vCPUs (AMD EPYC).", "RPBE single point, with a search for lower electronic states, in the DFT code (160 atoms): 30 s on one H100.", "r²SCAN relaxation, in which at least one calculation stopped for want of memory, 3 runs: 1,518 to 3,001 s each on 16 vCPUs (AMD EPYC).", "RPBE single point, with a search for lower electronic states, in the DFT code, 3 runs (160 atoms): 42 to 49 s each on one H200."]}